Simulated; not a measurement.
{"reaction": "MoO(CH3)Cl3 + Al(CH3)3 → MoO(CH3)2Cl2 + Al(CH3)2Cl", "what": "Exchange of ligands in the gas: Cl on Mo changes places with CH3 on the Al of Al(CH3)3.", "about": "One reaction of two uncharged molecules in the gas. The first is a precursor for atomic layer or chemical vapour deposition, a fragment of one or the product of its earlier exchanges, and the other a co-reactant, etchant, by-product or radical that it may meet. Such reactions run where doses overlap, and are only analogues of those on a surface. The reaction was listed by rule, so the same pair may react faster in another way, and its molecules may never have been made. Each is taken as a monomer, though some, such as BH3 and many of Al's, dimerise. Formulas show which atoms are joined, and no multiple bonds.", "method": {"program": "PySCF 2.15.1, in Gaussian basis sets with density fitting. Elements beyond Kr have scalar-relativistic core potentials, and lighter ones no relativity.", "search": "The learned potential OrbMol-v2 searched each molecule's shapes, conformers and spins. It sought the path from random guesses with the bonds half made, and by drawing the free molecules together, and followed each saddle down on both sides. Isomers of one complex are taken to interconvert freely.", "structures": "The lowest few forms of each molecule and the lowest path's saddles were relaxed in ωB97X-D3(BJ), in def2-TZVP with def2-SVP on C and H. So were that path's intermediates, and the reactants' complex and the deepest one where the potential binds them by over 34 kJ/mol, in one whole spin. That functional also gave the harmonic vibrations (by finite differences), the dipoles, the Mayer bond orders and the Hirshfeld charges, whose free atoms are spherical, spin-restricted Hartree–Fock ones.", "energies": "Single points on those structures in def2-TZVPD, with no counterpoise correction. ωB97M-V is the main method, and each molecule has the spin that is lowest in it. Open shells are unrestricted, and so is a singlet saddle, pair's complex or molecule with a partly filled d shell, where ωB97X-D3(BJ) finds that lower. Those states were tested for stability only in that functional, from which the others start. The d⁰ molecules of Cr, Ru and Os were tested too, unless a doubt says otherwise, but are taken as open shells only where all four functionals prefer that by 8 kJ/mol or more, since exact exchange favours it. Other singlet molecules are restricted and untested. r²SCAN has no exact exchange, and usually puts barriers too low. Spin–orbit coupling is left out, but for the levels of free O, OH and halogen atoms, which are from separate first-order PBE0 runs in our DFT code.", "CCSD(T)": "On restricted Hartree–Fock orbitals with a frozen core, in def2-TZVPP, plus MP2's change on going to def2-QZVPP. It isn't extrapolated to a complete basis. Transition metals' outer s and p shells, and the d shells of Ga to Br and In to I, are correlated in these valence bases with no counterpoise correction, which overbinds their saddles and complexes (by up to 26 kJ/mol, or 39%, in a few tests in MP2).", "thermal_terms": "Ideal gases at 1 bar, of rigid rotors with unscaled harmonic vibrations, each in one conformer. The entropy of modes under about 100 cm⁻¹ is damped by Grimme's formula. All the methods share these terms.", "rates": "Transition-state theory from the free reactants over each saddle, with Eckart's tunnelling. That is in series with their meeting, as hard spheres 5 Å across, and with the products' parting, by detailed balance with such a meeting (or for a single product, with its falling apart at kT/h). They're forward rates, in the limit of high pressure, with any complex in a steady state. An error of 10 kJ/mol changes one eightfold at 300 °C. The shared entropies' error can be tenfold too, and isn't in the spread."}, "known_errors": ["Against measurements on small molecules, ωB97M-V missed three of our five marks. Its reaction enthalpies are off by 7 kJ/mol on average (8%) in 27 cases with no transition metal, which passed, and by 20 (24%) in 14 with one, which missed. Its 16 rates of abstraction are off threefold on average, which passed. Its 12 other rates are off twentyfold, and their changes between like cases by 106%, which missed. The worst are its only two of transition metals: Ti(NMe2)4 with NH3 is ten million times too slow, for no known reason, and Fe(CO)4 with H2, which changes spin, 20,000 times too fast. Its 20 activation energies are off by 7 kJ/mol (42%), which missed. In that order CCSD(T), which lacks that Ti case, is off by 6%, 16%, elevenfold, eightfold and 21%. Four more cases have no calculated rate. Nearly all the rates are of silanes and germanes, and none is of Mo, W, Ru, Rh or Ir, nor of an exchange between centres, a silylation, an addition to an oxo or a transfer of O.", "In 47 random cases with a rate, most of them small, a separate search from other random starts gave one over ten times higher in 1 (2%), by 300,000 times, and over ten times lower in 2.", "DFT refines only the potential's lowest saddle for a stage, unless that fails. "], "molecules": {"MoO(CH3)Cl3": {"spin": "singlet", "reacting_bonds": ["Mo–Cl 2.27 Å, order 1.09"], "charges_e": ["Mo +0.81"], "dipole_D": 1.46, "symmetry_number": 1}, "Al(CH3)3": {"spin": "singlet", "reacting_bonds": ["Al–C 1.96 Å, order 1.05"], "dipole_D": 0.01, "symmetry_number": 6}, "MoO(CH3)2Cl2": {"spin": "singlet", "reacting_bonds": ["Mo–C 2.16 Å, order 1.05"], "charges_e": ["Mo +0.80"], "dipole_D": 2.0, "symmetry_number": 1}, "Al(CH3)2Cl": {"spin": "singlet", "reacting_bonds": ["Al–Cl 2.11 Å, order 1.14"], "charges_e": ["Al +0.58"], "dipole_D": 2.18, "symmetry_number": 2}}, "reaction_enthalpy_at_298_K_kJ_mol": {"ωB97M-V": -79.7, "PW6B95-D3(BJ)": -70.2, "PBE0-D3(BJ)": -69.3, "r²SCAN-D4": -62.1, "CCSD(T)": -79.6, "range": "17.6 kJ/mol, 24% of their mean size", "signs": "agree"}, "of_which_zero_point_kJ_mol": 5.5, "reaction_entropy_at_298_K_J_mol_K": 4.0, "ωB97M-V_reaction_free_energy_at_1_bar_kJ_mol": {"100 °C": -81.3, "200 °C": -81.9, "300 °C": -82.5, "400 °C": -83.1}, "paths": [{"whole_spin": "singlet", "tries": 152, "path": "The lowest found. A lower one may exist.", "stages": [{"saddle_between": "the reactants' complex and the products' complex, by descents in DFT", "imaginary_mode_cm-1": "117i", "enthalpy_over_the_free_reactants_at_298_K_kJ_mol": {"ωB97M-V": -29.7, "PW6B95-D3(BJ)": -34.2, "PBE0-D3(BJ)": -27.3, "r²SCAN-D4": -23.8, "range": "10.4 kJ/mol, 36% of their mean size", "signs": "agree"}, "of_which_zero_point_kJ_mol": 8.8, "entropy_at_298_K_J_mol_K": -205.1, "parting": ["Mo–Cl 2.94 Å, order 0.33", "Al–C 2.30 Å, order 0.28"], "forming": ["Mo–C 2.28 Å, order 0.86", "Al–Cl 2.16 Å, order 0.87"], "charge_on_the_first_reactants_atoms_e": 0.04, "structure_Å": "Mo 0.00 0.00 0.00; C 2.02 0.14 -0.64; H 2.17 -0.33 -1.62; H 2.56 -0.42 0.14; H 2.37 1.18 -0.64; Cl -0.15 -2.19 -0.28; Cl -2.17 0.70 -0.09; Cl 0.43 2.88 0.45; O 0.39 0.28 1.58; Al 0.01 3.02 -1.66; C 1.59 3.45 -2.71; H 2.48 2.87 -2.42; H 1.43 3.30 -3.79; H 1.85 4.51 -2.57; C -0.13 0.78 -2.14; H -1.00 1.34 -2.54; H -0.44 -0.26 -2.37; H 0.76 0.95 -2.75; C -1.73 3.80 -2.06; H -1.71 4.88 -1.85; H -2.01 3.69 -3.13; H -2.55 3.37 -1.46"}], "lowest_complexes_found": [{"what": "the products' complex", "enthalpy_over_the_free_reactants_at_298_K_kJ_mol": {"ωB97M-V": -134.1, "PW6B95-D3(BJ)": -126.6, "PBE0-D3(BJ)": -120.6, "r²SCAN-D4": -109.6, "range": "24.5 kJ/mol, 20% of their mean size", "signs": "agree"}, "entropy_at_298_K_J_mol_K": -181.9, "parting": ["Mo–Cl 2.78 Å, order 0.41", "Al–C 3.80 Å, order 0.00"], "forming": ["Mo–C 2.18 Å, order 1.04", "Al–Cl 2.22 Å, order 0.75"], "other_bonds_between_the_two": ["Cl–Al 2.36 Å, order 0.48"], "charge_on_the_first_reactants_atoms_e": 0.06}, {"what": "the reactants' complex", "enthalpy_over_the_free_reactants_at_298_K_kJ_mol": {"ωB97M-V": -33.6, "PW6B95-D3(BJ)": -38.5, "PBE0-D3(BJ)": -35.2, "r²SCAN-D4": -35.3, "range": "4.9 kJ/mol, 14% of their mean size", "signs": "agree"}, "entropy_at_298_K_J_mol_K": -168.0, "parting": ["Mo–Cl 2.35 Å, order 0.86", "Al–C 1.98 Å, order 0.99"], "forming": ["Mo–C 3.43 Å, order 0.06", "Al–Cl 2.54 Å, order 0.27"], "charge_on_the_first_reactants_atoms_e": 0.25}]}], "rates": {"°C": [100, 200, 300, 400], "log10_rate_constant_cm3_per_molecule_and_s": {"ωB97M-V": [-12.9, -13.6, -13.9, -14.2], "PW6B95-D3(BJ)": [-12.3, -13.1, -13.5, -13.8], "PBE0-D3(BJ)": [-13.3, -13.8, -14.2, -14.4], "r²SCAN-D4": [-13.8, -14.2, -14.5, -14.6], "range": [1.5, 1.1, 1.0, 0.8]}, "ωB97M-V_log10_chance_per_collision": [-3.4, -4.1, -4.5, -4.8], "ωB97M-V_limited_at_300_°C_by": "a saddle", "ωB97M-V_tunnelling_factor_at_the_highest_saddle": [1.0, 1.0, 1.0, 1.0]}, "doubts": ["Some of these results are doubtful; see the notes after them."], "notes_on_the_results": {"doubts": ["Its highest saddle lies below the free reactants in electronic energy, where transition-state theory overstates the rate. No barrier was sought on the way into the complex before it."]}, "run_times": ["search over shapes, conformers and spins, with the learned potential OrbMol-v2, 4 runs (9 to 13 atoms): 26 to 38 s each on 4 vCPUs (AMD EPYC).", "ωB97X-D3(BJ) relaxations and vibrations, and single points in four functionals, in PySCF, 2 runs (9 to 12 atoms): 502 to 551 s each on 8 vCPUs (AMD EPYC).", "ωB97X-D3(BJ) relaxations and vibrations, and single points in four functionals, in PySCF, 2 runs (10 to 13 atoms): 141 to 320 s each on 4 vCPUs (AMD EPYC).", "search for a reaction's path, with the learned potential OrbMol-v2, 2 runs (22 atoms): 674 to 923 s each on 16 vCPUs (AMD EPYC, Intel Xeon).", "ωB97X-D3(BJ) saddle search and vibrations, and single points in four functionals, in PySCF (22 atoms): 5,219 s on 16 vCPUs (AMD EPYC).", "ωB97X-D3(BJ) relaxation of a complex, its vibrations, and single points in four functionals, in PySCF, 2 runs (22 atoms): 2,563 to 3,081 s each on 16 vCPUs (AMD EPYC, Intel Xeon).", "CCSD(T) in a triple-zeta basis, and MP2 in that and a quadruple-zeta one, in PySCF, 2 runs (9 to 12 atoms): 906 to 2,460 s each on 16 vCPUs (AMD EPYC).", "CCSD(T) in a triple-zeta basis, and MP2 in that and a quadruple-zeta one, in PySCF, 2 runs (10 to 13 atoms): 167 to 398 s each on 8 vCPUs (AMD EPYC)."]}